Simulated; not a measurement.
{"material": "Pca2₁ ZrO₂(210) on Cm ScAl₃N₄(010) [wurtzite (11-20)]", "family": "junctions of semiconductors and insulators", "design": {"substrate": "ScAl3N4", "film": "ZrO2 Pca2_1", "fit": 1}, "method": "One abrupt interface between two stoichiometric slabs in vacuum, at 0 K, with the film strained to the substrate. Indices are on the axes of each space group's standard setting. Each crystal was relaxed beforehand in r²SCAN+rVV10 in VASP. The learned potential PET-MAD ranked its faces and endings, and with D3 chose the arrangement, and but for magnetic metals and some other magnets set the film's thinning and inner displacements and each slab's far face, which DFT holds as they are. r²SCAN+rVV10 in our DFT code (PAW, 480 eV, dipole correction) relaxed up to 6 Å on each side of the interface, and the same atoms of each slab alone, for up to three pairs of endings. The values are those of the pair with the highest work of separation less the cost of its two cuts, which is the potential's less what the bare slabs gain in DFT. Band edges are those of the unstrained bulk crystals in HSE06, plus any spin–orbit shift from r²SCAN in VASP, lined up by the atoms' potentials in each slab's middle, and followed to the interface along any field there.", "check_against_measurements": {"summary": "The valence offsets were compared with published measurements on 103 pairs, whatever face was measured, and the conduction offsets on 40, many of them derived from measured gaps. They were 0.91 and 0.93 eV off (root mean square). Half of the valence offsets were within 0.38 eV, but 19 missed by over 1 eV, and the worst by 3.9 eV. Sorted afterwards, those with a face that is said to be made neutral by a partly filled plane, or with a warning of a field, did no better than predicting no change, and those with a gap of over 6 eV were about 1.2 eV off. The work and the dipole are unchecked. About a fifth of the library was added after this comparison: most of its magnets, ordered alloys and semimetals, every crystal of over 24 atoms, and those with Pr, Nd or a noble gas.", "properties": {"valence offset": {"bar": "missed, with a mean error in a change of 0.92 eV, against a bar of 0.35 and 1.76 for predicting no change", "least_change_taken_as_resolved": "0.95 eV"}, "conduction offset": {"bar": "missed, with a mean error in a change of 0.70 eV, against a bar of 0.35 and 1.42 for predicting no change", "least_change_taken_as_resolved": "0.95 eV"}}}, "known_limit": "Our DFT code often warns that a k-mesh, which is shifted off Γ, lacks the crystal's symmetry. For 107 bulk crystals with that warning, the HSE06 gaps were within 0.1 eV of VASP's. Its effect on the slabs is untested.", "warnings": ["ScAl₃N₄ is a small ordered cell, which stands for a crystal whose mixed atoms are usually disordered. Its gap and band edges may differ from a random one's by a few tenths of an eV.", "Nothing tests how far the two crystals would react in time, or whether this interface could be grown. Other faces, endings or oxygen contents can give very different values."], "substrate": {"formula": "ScAl3N4", "space_group": "Cm", "lattice_lengths_A": [11.554, 3.202, 5.592], "face": "(010)", "cells_in_the_ending": 1, "outer_planes_before_relaxing": "ScAl₃N₄, ScAl₃N₄ at 1.6 Å", "on_the_relaxed_bare_face": "each element's outermost atom lies at a depth of 0.0 Å for Sc, 0.1 Å for N and 0.4 Å for Al", "hse06_gap_eV": 5.04, "r2scan_rvv10_gap_without_spin_orbit_coupling_eV": 4.23, "spin_orbit_coupling_included": false, "bare_ionisation_energy_eV": 6.02, "bare_electron_affinity_eV": 0.98}, "film": {"formula": "ZrO2", "space_group": "Pca2_1", "lattice_lengths_A": [5.272, 5.064, 5.085], "face": "(210)", "cells_in_the_ending": 1, "outer_planes_before_relaxing": "ZrO, ZrO at 0.3 Å, O₃ at 0.7 Å, O₂ at 1.1 Å", "on_the_relaxed_bare_face": "each element's outermost atom lies at a depth of 0.0 Å for O and 0.7 Å for Zr", "note": "The lattice lengths are the unstrained crystal's, and the bare levels the strained film's.", "hse06_gap_eV": 5.5, "r2scan_rvv10_gap_without_spin_orbit_coupling_eV": 4.39, "spin_orbit_coupling_included": true, "bare_ionisation_energy_eV": 7.51, "bare_electron_affinity_eV": 2.01}, "fit": "2 cells of ZrO₂(210) on 2 of ScAl₃N₄(010), with [001] along [101], in 113.1 Å² and 384 atoms; the film is strained by −0.6% and −2.1% in the plane and +1.2% along its normal", "values": {"valence_offset_eV": -1.4, "conduction_offset_eV": -0.94, "work_of_separation_J_per_m2": 2.0, "shortest_distance_across_A": 1.81, "interface_dipole_eV": 0.09, "alignment": "staggered (type II), with the lower conduction edge in ZrO₂ and the higher valence edge in ScAl₃N₄"}, "standard_errors": {}, "definitions": {"valence_offset_eV": "The film's valence edge less the substrate's.", "conduction_offset_eV": "The film's conduction edge less the substrate's.", "work_of_separation_J_per_m2": "The energy to part the interface into two relaxed slabs, with the film still strained.", "shortest_distance_across_A": "The shortest distance between an atom of the substrate and one of the film.", "interface_dipole_eV": "How far joining raises the film's levels against the substrate's, from where a common vacuum level puts them."}, "search": ["the learned potential PET-MAD, with D3's dispersion, relaxed 32 placings, and has a work of separation of 2.10 J/m² for this one", "ScAl₃N₄ ends, before relaxing and in one cell of its face, in ScAl₃N₄, ScAl₃N₄ at 1.6 Å", "ZrO₂ ends, before relaxing and in one cell of its face, in ZrO, ZrO at 0.3 Å, O₃ at 0.7 Å, O₂ at 1.1 Å", "ScAl₃N₄'s indices are on its ordered cell's axes, and its (010) is the (11-20) face of its parent wurtzite"], "other_endings": [], "bonding": "shortest distance across 1.81 Å (O–Al, the film's atom first); contacts within 1.17 times their covalent radii and 0.7 Å of both atoms' shortest: O–Al 5.3 per nm² at 1.81–1.98 Å, O–Sc 2.7 per nm² at 2.10–2.44 Å, Zr–N 5.3 per nm² at 2.21–2.59 Å", "structure": {"cell_A": [[0.0, 10.111, 0.0], [-11.184, 0.0, 0.0], [0.0, 0.0, 51.2]], "symbols": "Sc Al Al Al N N N N Sc Al Al Al N N N N Sc Al Al Al N N N N Sc Al Al Al N N N N Sc Al Al Al N N N N Sc Al Al Al N N N N Sc Al Al Al N N N N Sc Al Al Al N N N N Sc Al Al Al N N N N Sc Al Al Al N N N N Sc Al Al Al N N N N Sc Al Al Al N N N N Sc Al Al Al N N N N Sc Al Al Al N N N N Sc Al Al Al N N N N Sc Al Al Al N N N N Sc Al Al Al N N N N Sc Al Al Al N N N N Sc Al Al Al N N N N Sc Al Al Al N N N N Sc Al Al Al N N N N Sc Al Al Al N N N N Sc Al Al Al N N N N Sc Al Al Al N N N N O Zr Zr O O O O O O Zr Zr O O Zr Zr O O O O O O Zr Zr O O Zr Zr O O O O O O Zr Zr O O Zr Zr O O O O O O Zr Zr O O Zr Zr O O O O O O Zr Zr O O Zr Zr O O O O O O Zr Zr O O Zr Zr O O O O O O Zr Zr O O Zr Zr O O O O O O Zr Zr O O Zr Zr O O O O O O Zr Zr O O Zr Zr O O O O O O Zr Zr O O Zr Zr O O O O O O Zr Zr O O Zr Zr O O O O O O Zr Zr O O Zr Zr O O O O O O Zr Zr O O Zr Zr O O O O O O Zr Zr O O Zr Zr O O O O O O Zr Zr O O Zr Zr O O O O O O Zr Zr O", "substrate_atoms": 192, "positions_from_the_learned_potential_A": [[-2.88, 4.99, 6.85], [-1.11, 2.71, 7.43], [-2.58, 0.13, 7.3], [-1.18, 7.66, 7.33], [-0.95, 4.47, 7.13], [-2.73, 1.93, 7.21], [-1.04, 9.41, 6.93], [-2.81, 6.93, 7.21], [-5.57, 10.06, 8.52], [-3.72, 7.6, 8.67], [-5.61, 5.1, 8.62], [-3.76, 2.55, 8.67], [-3.59, 9.51, 8.66], [-5.59, 7.06, 8.68], [-3.86, 4.41, 8.54], [-5.59, 2.03, 8.72], [-2.82, 5.04, 10.2], [-0.91, 2.62, 10.31], [-2.75, 0.04, 10.27], [-0.96, 7.6, 10.29], [-0.82, 4.52, 10.27], [-2.77, 2.01, 10.27], [-1.01, 9.48, 10.2], [-2.81, 7.12, 10.29], [-5.59, 10.11, 11.85], [-3.69, 7.68, 11.85], [-5.56, 5.11, 11.85], [-3.73, 2.54, 11.85], [-3.59, 9.58, 11.85], [-5.55, 7.07, 11.85], [-3.83, 4.41, 11.85], [-5.59, 2.08, 11.85], [-2.79, 5.05, 13.46], [-0.89, 2.63, 13.46], [-2.76, 0.05, 13.46], [-0.93, 7.6, 13.46], [-0.8, 4.53, 13.46], [-2.76, 2.01, 13.46], [-1.04, 9.47, 13.46], [-2.79, 7.13, 13.46], [-5.59, 10.11, 15.06], [-3.69, 7.68, 15.06], [-5.56, 5.11, 15.06], [-3.73, 2.54, 15.06], [-3.59, 9.58, 15.06], [-5.55, 7.07, 15.06], [-3.83, 4.41, 15.06], [-5.59, 2.08, 15.06], [-2.79, 5.05, 16.66], [-0.89, 2.63, 16.66], [-2.76, 0.05, 16.66], [-0.93, 7.6, 16.66], [-0.8, 4.53, 16.66], [-2.76, 2.01, 16.66], [-1.04, 9.47, 16.66], [-2.79, 7.13, 16.66], [-5.59, 10.11, 18.26], [-3.69, 7.68, 18.26], [-5.56, 5.11, 18.26], [-3.73, 2.54, 18.26], [-3.59, 9.58, 18.26], [-5.55, 7.07, 18.26], [-3.83, 4.41, 18.26], [-5.59, 2.08, 18.26], [-2.79, 5.05, 19.89], [-0.9, 2.61, 19.86], [-2.74, 0.04, 19.87], [-0.94, 7.6, 19.84], [-0.81, 4.51, 19.88], [-2.76, 2.01, 19.85], [-1.01, 9.47, 19.89], [-2.78, 7.13, 19.83], [-5.55, 0.02, 21.47], [-3.68, 7.67, 21.42], [-5.52, 5.14, 21.44], [-3.73, 2.56, 21.44], [-3.55, 9.58, 21.48], [-5.54, 7.09, 21.35], [-3.79, 4.44, 21.55], [-5.59, 2.1, 21.37], [-2.72, 5.02, 23.21], [-0.9, 2.5, 23.08], [-2.76, 0.05, 23.16], [-0.95, 7.54, 23.0], [-0.69, 4.4, 23.22], [-2.77, 2.03, 23.04], [-1.02, 9.39, 23.26], [-2.79, 7.09, 23.01], [-5.65, 0.3, 24.72], [-3.88, 7.83, 24.4], [-5.44, 5.39, 24.54], [-3.89, 2.66, 24.46], [-3.78, 9.68, 24.64], [-5.57, 7.18, 24.34], [-3.82, 4.51, 24.84], [-5.64, 2.22, 24.41], [-8.47, 4.99, 6.85], [-6.7, 2.71, 7.43], [-8.17, 0.13, 7.3], [-6.78, 7.66, 7.33], [-6.54, 4.47, 7.13], [-8.33, 1.93, 7.21], [-6.63, 9.41, 6.93], [-8.4, 6.93, 7.21], [-11.16, 10.06, 8.52], [-9.32, 7.6, 8.67], [-0.02, 5.1, 8.62], [-9.35, 2.55, 8.67], [-9.18, 9.51, 8.66], [-11.18, 7.06, 8.68], [-9.46, 4.41, 8.54], [-11.18, 2.03, 8.72], [-8.41, 5.04, 10.2], [-6.5, 2.62, 10.31], [-8.34, 0.04, 10.27], [-6.55, 7.6, 10.29], [-6.41, 4.52, 10.27], [-8.36, 2.01, 10.27], [-6.6, 9.48, 10.2], [-8.4, 7.12, 10.29], [-11.18, 10.11, 11.85], [-9.28, 7.68, 11.85], [-11.15, 5.11, 11.85], [-9.32, 2.54, 11.85], [-9.19, 9.58, 11.85], [-11.14, 7.07, 11.85], [-9.43, 4.41, 11.85], [-11.18, 2.08, 11.85], [-8.39, 5.05, 13.46], [-6.48, 2.63, 13.46], [-8.35, 0.05, 13.46], [-6.53, 7.6, 13.46], [-6.39, 4.53, 13.46], [-8.35, 2.01, 13.46], [-6.63, 9.47, 13.46], [-8.39, 7.13, 13.46], [-11.18, 10.11, 15.06], [-9.28, 7.68, 15.06], [-11.15, 5.11, 15.06], [-9.32, 2.54, 15.06], [-9.19, 9.58, 15.06], [-11.14, 7.07, 15.06], [-9.43, 4.41, 15.06], [-11.18, 2.08, 15.06], [-8.39, 5.05, 16.66], [-6.48, 2.63, 16.66], [-8.35, 0.05, 16.66], [-6.53, 7.6, 16.66], [-6.39, 4.53, 16.66], [-8.35, 2.01, 16.66], [-6.63, 9.47, 16.66], [-8.39, 7.13, 16.66], [-11.18, 10.11, 18.26], [-9.28, 7.68, 18.26], [-11.15, 5.11, 18.26], [-9.32, 2.54, 18.26], [-9.19, 9.58, 18.26], [-11.14, 7.07, 18.26], [-9.43, 4.41, 18.26], [-11.18, 2.08, 18.26], [-8.39, 5.05, 19.87], [-6.49, 2.63, 19.82], [-8.36, 0.04, 19.86], [-6.53, 7.62, 19.82], [-6.39, 4.54, 19.86], [-8.36, 2.0, 19.84], [-6.63, 9.48, 19.87], [-8.38, 7.12, 19.81], [-0.04, 10.07, 21.58], [-9.31, 7.65, 21.37], [-11.14, 5.04, 21.5], [-9.36, 2.5, 21.42], [-9.23, 9.55, 21.44], [-11.17, 7.01, 21.41], [-9.42, 4.37, 21.46], [-0.03, 2.04, 21.44], [-8.35, 4.99, 23.06], [-6.54, 2.64, 22.93], [-8.35, 10.1, 23.04], [-6.55, 7.67, 22.92], [-6.38, 4.57, 23.04], [-8.41, 1.93, 22.98], [-6.61, 9.54, 23.07], [-8.36, 7.05, 22.88], [-10.99, 9.6, 24.98], [-9.3, 7.49, 24.41], [-10.82, 5.03, 24.7], [-9.48, 2.34, 24.54], [-9.01, 9.32, 24.67], [-11.13, 6.9, 24.45], [-9.17, 4.2, 24.76], [-0.08, 1.67, 24.56], [-5.64, 4.94, 44.3], [-6.96, 6.13, 43.49], [-1.42, 4.21, 43.66], [-11.11, 5.26, 44.35], [-3.0, 5.42, 43.49], [-3.13, 7.98, 43.33], [-8.56, 4.96, 43.32], [-8.62, 7.49, 43.22], [-0.68, 7.54, 42.89], [-10.21, 6.29, 42.84], [-4.59, 4.18, 42.75], [-5.87, 7.53, 42.55], [-1.08, 5.02, 41.84], [-2.48, 6.7, 41.88], [-8.26, 3.83, 41.61], [-6.45, 5.05, 41.76], [-9.82, 5.19, 41.14], [-9.94, 7.73, 40.94], [-3.94, 5.36, 41.04], [-4.02, 7.92, 40.85], [-7.51, 7.25, 40.52], [-5.61, 6.63, 40.48], [-0.2, 4.0, 40.19], [-1.39, 7.34, 40.22], [-8.05, 4.68, 39.48], [-9.15, 6.51, 39.41], [-3.76, 4.05, 39.15], [-1.89, 4.78, 39.14], [-5.45, 5.31, 38.82], [-5.53, 7.83, 38.67], [-10.68, 5.3, 38.64], [-10.77, 7.84, 38.48], [-3.14, 7.26, 38.2], [-1.25, 6.57, 38.16], [-7.01, 4.05, 37.87], [-8.1, 7.25, 37.86], [-3.71, 4.72, 37.08], [-4.8, 6.58, 37.06], [-10.56, 4.04, 36.78], [-8.67, 4.74, 36.73], [-1.05, 5.31, 36.46], [-1.13, 7.83, 36.3], [-6.28, 5.3, 36.27], [-6.37, 7.84, 36.11], [-9.93, 7.26, 35.84], [-8.04, 6.57, 35.79], [-2.61, 4.05, 35.51], [-3.7, 7.25, 35.49], [-10.5, 4.72, 34.71], [-0.4, 6.58, 34.69], [-6.16, 4.04, 34.41], [-4.27, 4.74, 34.36], [-7.83, 5.31, 34.09], [-7.92, 7.83, 33.93], [-1.88, 5.3, 33.9], [-1.97, 7.84, 33.75], [-5.53, 7.26, 33.47], [-3.64, 6.57, 33.42], [-9.4, 4.05, 33.14], [-10.49, 7.25, 33.12], [-6.1, 4.72, 32.34], [-7.18, 6.58, 32.33], [-1.76, 4.04, 32.04], [-11.06, 4.74, 32.0], [-3.43, 5.31, 31.72], [-3.52, 7.83, 31.57], [-8.67, 5.3, 31.54], [-8.71, 7.82, 31.38], [-1.14, 7.25, 31.1], [-10.43, 6.58, 31.1], [-4.99, 4.03, 30.72], [-6.1, 7.29, 30.71], [-1.72, 4.71, 29.99], [-2.79, 6.55, 29.99], [-8.55, 4.02, 29.75], [-6.68, 4.79, 29.62], [-10.24, 5.33, 29.34], [-10.26, 7.84, 29.31], [-4.31, 5.31, 29.04], [-4.21, 7.87, 29.04], [-7.88, 7.4, 28.45], [-5.93, 6.61, 28.78], [-0.6, 4.07, 28.39], [-1.66, 7.26, 28.41], [-8.53, 4.65, 27.68], [-9.65, 6.55, 27.68], [-4.19, 4.04, 27.01], [-2.24, 4.83, 27.26], [-5.93, 5.11, 26.31], [-5.74, 7.7, 27.1], [-11.03, 5.29, 26.64], [-11.04, 7.92, 26.84], [-3.23, 7.46, 26.06], [-1.47, 6.64, 26.47], [-7.54, 3.79, 26.23], [-8.54, 6.94, 25.95], [-5.64, 9.99, 44.3], [-6.96, 1.08, 43.49], [-1.42, 9.26, 43.66], [-11.11, 0.2, 44.35], [-3.01, 0.36, 43.49], [-3.13, 2.92, 43.33], [-8.56, 10.02, 43.32], [-8.62, 2.43, 43.22], [-0.68, 2.48, 42.89], [-10.21, 1.24, 42.84], [-4.59, 9.23, 42.75], [-5.87, 2.47, 42.55], [-1.08, 10.07, 41.84], [-2.48, 1.64, 41.88], [-8.26, 8.88, 41.61], [-6.45, 10.1, 41.76], [-9.82, 0.13, 41.14], [-9.94, 2.67, 40.94], [-3.94, 0.31, 41.04], [-4.02, 2.86, 40.85], [-7.51, 2.2, 40.52], [-5.61, 1.58, 40.48], [-0.2, 9.06, 40.19], [-1.39, 2.29, 40.22], [-8.05, 9.74, 39.48], [-9.15, 1.45, 39.41], [-3.76, 9.11, 39.15], [-1.89, 9.83, 39.14], [-5.45, 0.25, 38.82], [-5.53, 2.77, 38.67], [-10.68, 0.25, 38.64], [-10.77, 2.79, 38.48], [-3.14, 2.21, 38.2], [-1.25, 1.51, 38.16], [-7.01, 9.11, 37.87], [-8.1, 2.19, 37.86], [-3.71, 9.78, 37.08], [-4.8, 1.52, 37.06], [-10.56, 9.1, 36.78], [-8.67, 9.79, 36.73], [-1.05, 0.25, 36.46], [-1.13, 2.77, 36.3], [-6.28, 0.25, 36.27], [-6.37, 2.79, 36.11], [-9.93, 2.21, 35.84], [-8.04, 1.51, 35.79], [-2.61, 9.11, 35.51], [-3.7, 2.19, 35.49], [-10.5, 9.78, 34.71], [-0.4, 1.52, 34.69], [-6.16, 9.1, 34.41], [-4.27, 9.79, 34.36], [-7.83, 0.25, 34.09], [-7.92, 2.77, 33.93], [-1.88, 0.25, 33.9], [-1.97, 2.79, 33.75], [-5.53, 2.21, 33.47], [-3.64, 1.51, 33.42], [-9.4, 9.11, 33.14], [-10.49, 2.19, 33.12], [-6.1, 9.78, 32.34], [-7.18, 1.52, 32.33], [-1.76, 9.1, 32.04], [-11.05, 9.79, 32.0], [-3.43, 0.25, 31.72], [-3.52, 2.77, 31.57], [-8.67, 0.25, 31.54], [-8.72, 2.78, 31.43], [-1.16, 2.19, 31.14], [-10.44, 1.54, 31.12], [-4.96, 9.15, 30.76], [-6.07, 2.2, 30.72], [-1.73, 9.78, 29.99], [-2.8, 1.55, 29.96], [-8.55, 9.13, 29.74], [-6.64, 9.76, 29.62], [-10.22, 0.27, 29.43], [-10.32, 2.81, 29.38], [-4.26, 0.25, 29.09], [-4.26, 2.8, 29.01], [-7.91, 2.2, 28.8], [-5.95, 1.51, 28.66], [-0.57, 9.14, 28.46], [-1.68, 2.25, 28.42], [-8.52, 9.77, 27.7], [-9.58, 1.55, 27.76], [-4.08, 9.08, 27.21], [-2.19, 9.86, 27.21], [-5.83, 0.05, 26.8], [-5.93, 2.82, 27.16], [-11.02, 0.29, 26.95], [-10.99, 2.83, 26.92], [-3.28, 2.32, 26.14], [-1.39, 1.62, 26.43], [-7.46, 8.61, 26.53], [-8.51, 1.94, 26.03]], "relaxed_positions_A": [[-2.88, 4.99, 6.85], [-1.11, 2.71, 7.43], [-2.58, 0.13, 7.3], [-1.18, 7.66, 7.33], [-0.95, 4.47, 7.13], [-2.73, 1.93, 7.21], [-1.04, 9.41, 6.93], [-2.81, 6.93, 7.21], [-5.57, 10.06, 8.52], [-3.72, 7.6, 8.67], [-5.61, 5.1, 8.62], [-3.76, 2.55, 8.67], [-3.59, 9.51, 8.66], [-5.59, 7.06, 8.68], [-3.86, 4.41, 8.54], [-5.59, 2.03, 8.72], [-2.82, 5.04, 10.2], [-0.91, 2.62, 10.31], [-2.75, 0.04, 10.27], [-0.96, 7.6, 10.29], [-0.82, 4.52, 10.27], [-2.77, 2.01, 10.27], [-1.01, 9.48, 10.2], [-2.81, 7.12, 10.29], [-5.59, 10.11, 11.85], [-3.69, 7.68, 11.85], [-5.56, 5.11, 11.85], [-3.73, 2.54, 11.85], [-3.59, 9.58, 11.85], [-5.55, 7.07, 11.85], [-3.83, 4.41, 11.85], [-5.59, 2.08, 11.85], [-2.79, 5.05, 13.46], [-0.89, 2.63, 13.46], [-2.76, 0.05, 13.46], [-0.93, 7.6, 13.46], [-0.8, 4.53, 13.46], [-2.76, 2.01, 13.46], [-1.04, 9.47, 13.46], [-2.79, 7.13, 13.46], [-5.59, 10.11, 15.06], [-3.69, 7.68, 15.06], [-5.56, 5.11, 15.06], [-3.73, 2.54, 15.06], [-3.59, 9.58, 15.06], [-5.55, 7.07, 15.06], [-3.83, 4.41, 15.06], [-5.59, 2.08, 15.06], [-2.79, 5.05, 16.66], [-0.89, 2.63, 16.66], [-2.76, 0.05, 16.66], [-0.93, 7.6, 16.66], [-0.8, 4.53, 16.66], [-2.76, 2.01, 16.66], [-1.04, 9.47, 16.66], [-2.79, 7.13, 16.66], [-5.59, 10.11, 18.26], [-3.69, 7.68, 18.26], [-5.56, 5.11, 18.26], [-3.73, 2.54, 18.26], [-3.59, 9.58, 18.26], [-5.55, 7.07, 18.26], [-3.83, 4.41, 18.26], [-5.59, 2.08, 18.26], [-2.8, 5.04, 19.89], [-0.9, 2.6, 19.86], [-2.74, 0.05, 19.88], [-0.94, 7.6, 19.84], [-0.81, 4.51, 19.89], [-2.76, 2.02, 19.86], [-1.01, 9.48, 19.9], [-2.79, 7.12, 19.84], [-5.55, 0.02, 21.47], [-3.68, 7.68, 21.43], [-5.53, 5.15, 21.46], [-3.73, 2.56, 21.45], [-3.54, 9.58, 21.5], [-5.54, 7.1, 21.37], [-3.79, 4.44, 21.56], [-5.59, 2.09, 21.38], [-2.72, 5.01, 23.21], [-0.89, 2.5, 23.09], [-2.76, 0.05, 23.18], [-0.96, 7.55, 23.01], [-0.69, 4.4, 23.24], [-2.77, 2.03, 23.06], [-1.02, 9.39, 23.29], [-2.8, 7.09, 23.04], [-5.69, 0.3, 24.73], [-3.89, 7.84, 24.41], [-5.44, 5.42, 24.57], [-3.89, 2.66, 24.47], [-3.79, 9.69, 24.68], [-5.59, 7.21, 24.38], [-3.82, 4.52, 24.86], [-5.64, 2.22, 24.43], [-8.47, 4.99, 6.85], [-6.7, 2.71, 7.43], [-8.17, 0.13, 7.3], [-6.78, 7.66, 7.33], [-6.54, 4.47, 7.13], [-8.33, 1.93, 7.21], [-6.63, 9.41, 6.93], [-8.4, 6.93, 7.21], [-11.16, 10.06, 8.52], [-9.32, 7.6, 8.67], [-0.02, 5.1, 8.62], [-9.35, 2.55, 8.67], [-9.18, 9.51, 8.66], [-11.18, 7.06, 8.68], [-9.46, 4.41, 8.54], [-11.18, 2.03, 8.72], [-8.41, 5.04, 10.2], [-6.5, 2.62, 10.31], [-8.34, 0.04, 10.27], [-6.55, 7.6, 10.29], [-6.41, 4.52, 10.27], [-8.36, 2.01, 10.27], [-6.6, 9.48, 10.2], [-8.4, 7.12, 10.29], [-11.18, 10.11, 11.85], [-9.28, 7.68, 11.85], [-11.15, 5.11, 11.85], [-9.32, 2.54, 11.85], [-9.19, 9.58, 11.85], [-11.14, 7.07, 11.85], [-9.43, 4.41, 11.85], [-11.18, 2.08, 11.85], [-8.39, 5.05, 13.46], [-6.48, 2.63, 13.46], [-8.35, 0.05, 13.46], [-6.53, 7.6, 13.46], [-6.39, 4.53, 13.46], [-8.35, 2.01, 13.46], [-6.63, 9.47, 13.46], [-8.39, 7.13, 13.46], [-11.18, 10.11, 15.06], [-9.28, 7.68, 15.06], [-11.15, 5.11, 15.06], [-9.32, 2.54, 15.06], [-9.19, 9.58, 15.06], [-11.14, 7.07, 15.06], [-9.43, 4.41, 15.06], [-11.18, 2.08, 15.06], [-8.39, 5.05, 16.66], [-6.48, 2.63, 16.66], [-8.35, 0.05, 16.66], [-6.53, 7.6, 16.66], [-6.39, 4.53, 16.66], [-8.35, 2.01, 16.66], [-6.63, 9.47, 16.66], [-8.39, 7.13, 16.66], [-11.18, 10.11, 18.26], [-9.28, 7.68, 18.26], [-11.15, 5.11, 18.26], [-9.32, 2.54, 18.26], [-9.19, 9.58, 18.26], [-11.14, 7.07, 18.26], [-9.43, 4.41, 18.26], [-11.18, 2.08, 18.26], [-8.39, 5.04, 19.87], [-6.49, 2.63, 19.83], [-8.36, 0.05, 19.86], [-6.53, 7.62, 19.82], [-6.39, 4.53, 19.87], [-8.36, 2.01, 19.84], [-6.63, 9.49, 19.87], [-8.38, 7.11, 19.82], [-0.04, 10.06, 21.59], [-9.31, 7.65, 21.37], [-11.14, 5.06, 21.51], [-9.36, 2.5, 21.42], [-9.23, 9.55, 21.44], [-11.17, 7.02, 21.42], [-9.42, 4.37, 21.47], [-0.03, 2.03, 21.45], [-8.35, 4.99, 23.06], [-6.53, 2.64, 22.94], [-8.36, 10.11, 23.04], [-6.55, 7.68, 22.93], [-6.38, 4.58, 23.07], [-8.41, 1.94, 23.0], [-6.62, 9.55, 23.07], [-8.36, 7.05, 22.88], [-10.98, 9.56, 25.02], [-9.3, 7.49, 24.4], [-10.82, 5.03, 24.71], [-9.48, 2.34, 24.54], [-9.01, 9.32, 24.67], [-11.13, 6.9, 24.47], [-9.16, 4.21, 24.79], [-0.08, 1.68, 24.59], [-5.62, 4.94, 44.31], [-6.94, 6.13, 43.5], [-1.39, 4.21, 43.67], [-11.08, 5.26, 44.36], [-2.98, 5.42, 43.5], [-3.1, 7.98, 43.34], [-8.53, 4.96, 43.33], [-8.59, 7.49, 43.23], [-0.65, 7.54, 42.9], [-10.18, 6.29, 42.85], [-4.57, 4.18, 42.76], [-5.84, 7.53, 42.56], [-1.05, 5.02, 41.84], [-2.45, 6.7, 41.89], [-8.24, 3.83, 41.62], [-6.42, 5.05, 41.76], [-9.79, 5.19, 41.15], [-9.91, 7.73, 40.95], [-3.91, 5.36, 41.05], [-3.99, 7.92, 40.86], [-7.49, 7.25, 40.53], [-5.58, 6.63, 40.49], [-0.18, 4.0, 40.2], [-1.36, 7.34, 40.23], [-8.02, 4.68, 39.49], [-9.12, 6.51, 39.42], [-3.73, 4.05, 39.16], [-1.86, 4.78, 39.15], [-5.42, 5.31, 38.83], [-5.5, 7.83, 38.68], [-10.65, 5.3, 38.65], [-10.74, 7.84, 38.49], [-3.12, 7.26, 38.21], [-1.22, 6.57, 38.17], [-6.99, 4.05, 37.88], [-8.07, 7.25, 37.87], [-3.69, 4.72, 37.09], [-4.77, 6.58, 37.07], [-10.53, 4.04, 36.79], [-8.64, 4.74, 36.74], [-1.02, 5.31, 36.47], [-1.1, 7.83, 36.31], [-6.25, 5.3, 36.28], [-6.34, 7.84, 36.12], [-9.9, 7.26, 35.85], [-8.01, 6.57, 35.8], [-2.59, 4.05, 35.52], [-3.67, 7.25, 35.5], [-10.47, 4.72, 34.72], [-0.37, 6.58, 34.7], [-6.13, 4.04, 34.42], [-4.24, 4.74, 34.37], [-7.8, 5.31, 34.1], [-7.89, 7.83, 33.94], [-1.85, 5.3, 33.91], [-1.94, 7.84, 33.76], [-5.5, 7.26, 33.48], [-3.61, 6.57, 33.43], [-9.37, 4.05, 33.15], [-10.46, 7.25, 33.13], [-6.07, 4.72, 32.35], [-7.16, 6.58, 32.34], [-1.73, 4.04, 32.05], [-11.03, 4.74, 32.01], [-3.4, 5.31, 31.73], [-3.49, 7.83, 31.58], [-8.64, 5.3, 31.54], [-8.68, 7.83, 31.4], [-1.11, 7.25, 31.12], [-10.4, 6.58, 31.1], [-4.96, 4.03, 30.72], [-6.07, 7.28, 30.72], [-1.69, 4.7, 30.01], [-2.76, 6.56, 29.99], [-8.52, 4.02, 29.75], [-6.65, 4.78, 29.63], [-10.21, 5.34, 29.35], [-10.24, 7.84, 29.32], [-4.27, 5.32, 29.06], [-4.17, 7.87, 29.05], [-7.86, 7.39, 28.45], [-5.9, 6.61, 28.78], [-0.58, 4.07, 28.39], [-1.61, 7.24, 28.41], [-8.51, 4.64, 27.68], [-9.64, 6.55, 27.68], [-4.17, 4.03, 27.02], [-2.23, 4.84, 27.27], [-5.91, 5.13, 26.33], [-5.71, 7.72, 27.12], [-11.02, 5.3, 26.65], [-11.02, 7.94, 26.84], [-3.22, 7.47, 26.06], [-1.46, 6.64, 26.46], [-7.52, 3.8, 26.21], [-8.54, 6.94, 25.95], [-5.62, 9.99, 44.31], [-6.94, 1.08, 43.5], [-1.39, 9.26, 43.67], [-11.08, 0.2, 44.36], [-2.98, 0.36, 43.5], [-3.1, 2.92, 43.34], [-8.53, 10.02, 43.33], [-8.59, 2.43, 43.23], [-0.65, 2.48, 42.9], [-10.18, 1.24, 42.85], [-4.57, 9.23, 42.76], [-5.84, 2.48, 42.56], [-1.05, 10.07, 41.84], [-2.45, 1.64, 41.89], [-8.23, 8.88, 41.62], [-6.42, 10.1, 41.76], [-9.79, 0.13, 41.15], [-9.91, 2.67, 40.95], [-3.91, 0.31, 41.05], [-3.99, 2.86, 40.86], [-7.49, 2.2, 40.53], [-5.58, 1.58, 40.49], [-0.18, 9.06, 40.2], [-1.36, 2.29, 40.23], [-8.02, 9.74, 39.49], [-9.12, 1.45, 39.42], [-3.73, 9.11, 39.16], [-1.86, 9.83, 39.15], [-5.42, 0.25, 38.83], [-5.5, 2.77, 38.68], [-10.65, 0.25, 38.65], [-10.74, 2.79, 38.49], [-3.12, 2.21, 38.21], [-1.22, 1.51, 38.17], [-6.99, 9.11, 37.88], [-8.07, 2.19, 37.87], [-3.68, 9.78, 37.09], [-4.77, 1.52, 37.07], [-10.53, 9.1, 36.79], [-8.64, 9.79, 36.74], [-1.02, 0.25, 36.47], [-1.1, 2.77, 36.31], [-6.25, 0.25, 36.28], [-6.34, 2.79, 36.12], [-9.9, 2.21, 35.85], [-8.01, 1.51, 35.8], [-2.59, 9.11, 35.52], [-3.67, 2.19, 35.5], [-10.47, 9.78, 34.72], [-0.37, 1.52, 34.7], [-6.13, 9.1, 34.42], [-4.24, 9.79, 34.37], [-7.8, 0.25, 34.1], [-7.89, 2.77, 33.94], [-1.85, 0.25, 33.91], [-1.94, 2.79, 33.76], [-5.5, 2.21, 33.48], [-3.61, 1.51, 33.43], [-9.37, 9.11, 33.15], [-10.46, 2.19, 33.13], [-6.07, 9.78, 32.35], [-7.16, 1.52, 32.34], [-1.73, 9.1, 32.05], [-11.03, 9.79, 32.01], [-3.4, 0.25, 31.73], [-3.49, 2.77, 31.58], [-8.64, 0.25, 31.54], [-8.69, 2.79, 31.44], [-1.13, 2.18, 31.16], [-10.41, 1.55, 31.11], [-4.93, 9.14, 30.75], [-6.04, 2.19, 30.74], [-1.7, 9.76, 30.0], [-2.77, 1.55, 29.96], [-8.52, 9.14, 29.74], [-6.61, 9.75, 29.63], [-10.2, 0.28, 29.43], [-10.3, 2.82, 29.39], [-4.23, 0.26, 29.1], [-4.24, 2.8, 29.02], [-7.9, 2.17, 28.84], [-5.93, 1.51, 28.66], [-0.54, 9.14, 28.47], [-1.66, 2.25, 28.43], [-8.49, 9.76, 27.7], [-9.56, 1.56, 27.76], [-4.06, 9.1, 27.19], [-2.16, 9.86, 27.21], [-5.82, 0.08, 26.82], [-5.93, 2.82, 27.17], [-11.0, 0.3, 26.96], [-10.98, 2.84, 26.93], [-3.26, 2.32, 26.14], [-1.36, 1.63, 26.41], [-7.43, 8.58, 26.53], [-8.49, 1.95, 26.03]], "largest_force_eV_per_A": 0.017}, "run_times": ["structure search with the learned potential PET-MAD and D3 (384 atoms): 1,605 s on 16 vCPUs (AMD EPYC).", "r²SCAN+rVV10 potentials and edges of a bulk crystal in our DFT code, 2 runs (8 to 12 atoms): 4 to 8 s each on 16 vCPUs (AMD EPYC, Intel Xeon).", "HSE06 band edges of a bulk crystal in our DFT code, 2 runs (8 to 12 atoms): 8 s each on 16 vCPUs (AMD EPYC).", "r²SCAN+rVV10 relaxation of a slab in our DFT code, 3 runs (192 to 384 atoms): 79 to 2,234 s each on 16 vCPUs (AMD EPYC).", "r²SCAN+rVV10 single point of a slab in our DFT code, 3 runs (192 to 384 atoms): 37 to 349 s each on 16 vCPUs (AMD EPYC)."]}